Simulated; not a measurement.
{"formula": "RaU2O7", "space_group": "I4_1/amd", "property": "Bader charges", "method": {"name": "r²SCAN, with Bader's analysis of the density", "program": "our DFT code", "known_error": "In our tests on over 100 crystals, our DFT code's and VASP's mean charges of an element differed by 0.01 e in the median, and by about 0.3 e at most, in perchlorates, where our DFT code's match a calculation with all the electrons."}, "notes": ["Sites are numbered by element in the order of the structure's list, and are given only where an element's atoms differ by 0.05 e or more.", "A Bader charge is not an oxidation state: in a salt it's usually smaller, and in an alloy it also counts how the atoms share the space.", "Our own script averages the atoms' charges, and gives any maximum of the density on a bond between two like atoms of a non-metal or metalloid to those atoms.", "The values leave out spin–orbit coupling.", "The remaining notes are on the crystal's structure and ground state.", "Nearly all the compounds of Ra from which the hull is built are copies of like elements' compounds, so a missing competing phase is likelier than usual.", "Where empty 5f levels set the gap, that in r²SCAN can be far narrower than a hybrid functional's, and we haven't tested it against measurement.", "With spin–orbit coupling a gap in r²SCAN is usually too narrow, so it needn't be nearer the real one than the gap without."], "structure": {"origin_choice": 2, "cell": {"a": 7.221, "c": 12.074}, "sites": [["Ra", "4a", 0, 0.75, 0.125], ["U", "8d", 0, 0, 0.5], ["O", "4b", 0, 0.25, 0.375], ["O", "8e", 0, 0.25, 0.155], ["O", "16f", 0.2414, 0, 0]], "relaxed_in": "r²SCAN", "starting_structure": "a guess, made by putting other elements into another crystal's structure, with its cell estimated from like compounds, by learned potentials and a fit to DFT's volumes"}, "values": {"mean_charges_e": {"Ra": 1.75, "U": 2.97, "O": -1.1}, "charges_of_unlike_sites_e": {"O1": -1.24, "O2": -1.11, "O3": -1.06}, "mean_basin_volumes_Å3": {"Ra": 27.7, "U": 14.7, "O": 14.3}}, "ground_state": {"method": "r²SCAN", "program": "our DFT code", "energy_above_hull_meV_per_atom": 0, "magnetic_order": "none"}, "run_times": {"this_property": ["Our DFT code, r²SCAN single point with Bader charges (20 atoms, 5×5×5 k-mesh): 62 s on 4 vCPUs (Intel Xeon)."]}}